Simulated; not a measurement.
{"formula": "Y4SnSb2", "space_group": "I-42d", "property": "a calculation that gave no result", "of": {"calculation": "magnetocrystalline anisotropy", "settings": {"functional": "r2SCAN", "self-consistent": false}}, "method": {"name": "magnetocrystalline anisotropy, for the crystal as relaxed in r²SCAN+rVV10", "program": "dft"}, "caution": "The crystal's structure or ground state is in some doubt; see the notes after the results.", "structure": {"cell": {"a": 9.203, "c": 9.229}, "sites": [["Y", "16e", 0.0713, 0.1789, 0.3025], ["Sn", "4a", 0, 0, 0], ["Sb", "8d", 0.3765, 0.25, 0.125]], "relaxed_in": "r²SCAN+rVV10", "starting_structure": "a guess, made by putting other elements into another crystal's structure, and relaxing or resizing it with learned potentials"}, "ground_state": {"method": "r²SCAN+rVV10", "program": "dft", "energy_above_hull_meV_per_atom": 45, "magnetic_order": "ferromagnetic"}, "notes_on_the_results": {"notes": ["The anisotropy is not settled, since the spins' response to spin–orbit coupling could not be solved.", "The remaining notes are on the crystal's structure and ground state.", "DFT often gives a metal weak moments that the real one lacks, so this one's may not be real."]}, "run_times": {"this_calculation": ["r²SCAN single point with force-theorem magnetic anisotropy, stopped by an error (14 atoms, 5×5×5 k-mesh, spin-polarised): 81 s on 16 vCPUs (AMD EPYC)."]}}